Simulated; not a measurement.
{"formula": "Ba2Ge5N8", "space_group": "Pmn2_1", "property": "Bader charges", "method": {"name": "r²SCAN, with Bader's analysis of the density", "program": "our DFT code", "known_error": "In our tests on over 100 crystals, our DFT code's and VASP's mean charges of an element differed by 0.01 e in the median, and by about 0.3 e at most, in perchlorates, where our DFT code's match a calculation with all the electrons."}, "notes": ["Sites are numbered by element in the order of the structure's list, and are given only where an element's atoms differ by 0.05 e or more.", "A Bader charge is not an oxidation state: in a salt it's usually smaller, and in an alloy it also counts how the atoms share the space.", "Our own script averages the atoms' charges, and gives any maximum of the density on a bond between two like atoms of a non-metal or metalloid to those atoms.", "The remaining notes are on the crystal's structure and ground state.", "The gap in r²SCAN is typically 20 to 30% too narrow, by our tests."], "structure": {"cell": {"a": 6.069, "b": 7.225, "c": 9.898}, "sites": [["Ba", "2a", 0, 0.1204, 0], ["Ba", "2a", 0, 0.1376, 0.3655], ["Ge", "2a", 0, 0.5821, 0.907], ["Ge", "2a", 0, 0.6001, 0.4687], ["Ge", "2a", 0, 0.9463, 0.6901], ["Ge", "4b", 0.2472, 0.6671, 0.1862], ["N", "2a", 0, 0.4135, 0.5964], ["N", "2a", 0, 0.5679, 0.0975], ["N", "2a", 0, 0.8162, 0.8509], ["N", "2a", 0, 0.8343, 0.5243], ["N", "4b", 0.2464, 0.9156, 0.1975], ["N", "4b", 0.2479, 0.5538, 0.358]], "relaxed_in": "r²SCAN", "starting_structure": "a guess, made by putting other elements into another crystal's structure, and relaxing or resizing it with learned potentials"}, "values": {"mean_charges_e": {"Ba": 1.5, "Ge": 2.1, "N": -1.69}, "charges_of_unlike_sites_e": {"N1": -1.68, "N2": -1.64, "N3": -1.72, "N4": -1.71, "N5": -1.69, "N6": -1.68}, "mean_basin_volumes_Å3": {"Ba": 24.5, "Ge": 8.9, "N": 15.4}}, "ground_state": {"method": "r²SCAN", "program": "our DFT code", "energy_above_hull_meV_per_atom": 0, "magnetic_order": "none"}, "run_times": {"this_property": ["Our DFT code, r²SCAN single point with Bader charges (30 atoms, 90 k-points): 28 s on 16 vCPUs (AMD EPYC)."]}}